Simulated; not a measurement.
{"material": "Fm-3m AgCl(100) on Pnma Sb₂S₃(100)", "family": "junctions of semiconductors and insulators", "design": {"substrate": "Sb2S3", "film": "AgCl", "fit": 1}, "method": "One abrupt interface between two stoichiometric slabs in vacuum, at 0 K, with the film strained to the substrate. Each crystal was relaxed beforehand in r²SCAN+rVV10 in VASP. The learned potential PET-MAD ranked its faces and endings, and with D3 chose the arrangement, and but for a ferromagnet set the film's thinning and inner displacements and each slab's far face, which DFT holds as they are. r²SCAN+rVV10 in our DFT code (PAW, 480 eV, dipole correction) relaxed up to 6 Å on each side of the interface, and the same atoms of each slab alone, for up to three pairs of endings. The values are those of the pair with the highest work of separation less what its two cuts cost in the potential. Band edges are those of the unstrained bulk crystals in HSE06, plus any spin–orbit shift from r²SCAN in VASP, lined up by the atoms' potentials in each slab's middle, and followed to the interface along any field there.", "check_against_measurements": {"summary": "The valence offsets were compared with published measurements on 103 pairs, whatever face was measured, and the conduction offsets on 40, many of them derived from measured gaps. They were 0.91 and 0.93 eV off (root mean square). Half of the valence offsets were within 0.38 eV, but 19 missed by over 1 eV, and the worst by 3.9 eV. Sorted afterwards, those with a face that is said to be made neutral by a partly filled plane, or with a warning of a field, did no better than predicting no change, and those with a gap of over 6 eV were about 1.2 eV off. The work and the dipole are unchecked. About a fifth of the library was added after this comparison: most of its magnets, ordered alloys and semimetals, every crystal of over 24 atoms, and those with Pr, Nd or a noble gas.", "properties": {"valence offset": {"bar": "missed, with a mean error in a change of 0.92 eV, against a bar of 0.35 and 1.76 for predicting no change", "least_change_taken_as_resolved": "0.95 eV"}, "conduction offset": {"bar": "missed, with a mean error in a change of 0.70 eV, against a bar of 0.35 and 1.42 for predicting no change", "least_change_taken_as_resolved": "0.95 eV"}}}, "known_limit": "Our DFT code often warns that a k-mesh, which is shifted off Γ, lacks the crystal's symmetry. For 107 bulk crystals with that warning, the HSE06 gaps were within 0.1 eV of VASP's. Its effect on the slabs is untested.", "warnings": ["Nothing tests whether the two crystals would react, or whether this interface could be grown. Other faces, endings or oxygen contents can give very different values."], "substrate": {"formula": "Sb2S3", "space_group": "Pnma", "lattice_lengths_A": [11.443, 3.839, 11.22], "face": "(100)", "cells_in_the_ending": 1, "outer_planes_before_relaxing": "S, SbS at 0.8 Å, SbS at 1.9 Å, SbS at 2.8 Å", "hse06_gap_eV": 1.78, "spin_orbit_coupling_included": true, "bare_ionisation_energy_eV": 5.78, "bare_electron_affinity_eV": 4.0}, "film": {"formula": "AgCl", "space_group": "Fm-3m", "lattice_lengths_A": [5.502, 5.502, 5.502], "face": "(100)", "cells_in_the_ending": 1, "outer_planes_before_relaxing": "AgCl, AgCl at 2.8 Å", "hse06_gap_eV": 2.36, "spin_orbit_coupling_included": true, "bare_ionisation_energy_eV": 6.4, "bare_electron_affinity_eV": 4.04}, "fit": "3 cells of AgCl(100) on 1 of Sb₂S₃(100), with [011] along [010], in 43.1 Å² and 88 atoms; the film is strained by −1.3% and −3.9% in the plane and +2.7% along its normal", "values": {"valence_offset_eV": 0.06, "conduction_offset_eV": 0.63, "work_of_separation_J_per_m2": 0.42, "shortest_distance_across_A": 2.61, "interface_dipole_eV": 0.68, "alignment": "between types I and II, as the two valence edges are nearly level"}, "standard_errors": {}, "definitions": {"valence_offset_eV": "The film's valence edge less the substrate's.", "conduction_offset_eV": "The film's conduction edge less the substrate's.", "work_of_separation_J_per_m2": "The energy to part the interface into two relaxed slabs, with the film still strained.", "shortest_distance_across_A": "The shortest distance between an atom of the substrate and one of the film.", "interface_dipole_eV": "How far joining raises the film's levels against the substrate's, from where a common vacuum level puts them."}, "search": ["the learned potential PET-MAD, with D3's dispersion, relaxed 32 placings, and has a work of separation of 0.42 J/m² for this one", "Sb₂S₃ ends, before relaxing and in one cell of its face, in S, SbS at 0.8 Å, SbS at 1.9 Å, SbS at 2.8 Å", "AgCl ends, before relaxing and in one cell of its face, in AgCl, AgCl at 2.8 Å"], "other_endings": [], "bonding": "shortest distance across 2.61 Å (Ag–S, the film's atom first); contacts within 1.17 times their covalent radii and 0.7 Å of both atoms' shortest: Ag–S 4.6 per nm² at 2.61–2.71 Å", "structure": {"cell_A": [[3.839, 0.0, 0.0], [0.0, 11.22, 0.0], [0.0, 0.0, 57.6]], "symbols": "S Sb S S Sb Sb S S Sb S S Sb S S Sb Sb S S Sb S S Sb S S Sb Sb S S Sb S S Sb S S Sb Sb S S Sb S Ag Cl Ag Cl Ag Cl Ag Cl Ag Cl Ag Cl Ag Cl Ag Cl Ag Cl Ag Cl Ag Cl Ag Cl Ag Cl Ag Cl Ag Cl Ag Cl Ag Cl Ag Cl Ag Cl Ag Cl Ag Cl Ag Cl Ag Cl Ag Cl", "substrate_atoms": 40, "positions_from_the_learned_potential_A": [[0.95, 2.08, 6.71], [2.87, 0.43, 7.4], [2.87, 4.95, 7.45], [0.96, 9.77, 8.53], [0.95, 3.83, 8.64], [2.87, 7.6, 9.39], [2.87, 1.31, 9.67], [0.95, 6.25, 10.42], [0.95, 10.8, 10.77], [2.87, 9.02, 11.44], [0.96, 3.47, 12.44], [2.88, 5.22, 13.1], [2.88, 0.68, 13.37], [0.96, 6.98, 14.22], [0.96, 1.95, 14.46], [2.88, 9.27, 15.12], [2.88, 4.24, 15.36], [0.96, 10.54, 16.21], [0.96, 6.0, 16.48], [2.88, 7.75, 17.13], [0.96, 2.14, 18.17], [2.88, 0.39, 18.82], [2.88, 4.93, 19.09], [0.96, 9.85, 19.94], [0.96, 3.66, 20.18], [2.88, 7.56, 20.84], [2.88, 1.37, 21.08], [0.96, 6.29, 21.93], [0.96, 10.83, 22.2], [2.88, 9.08, 22.86], [0.96, 3.46, 23.89], [2.87, 5.24, 24.5], [2.89, 0.69, 24.87], [0.97, 6.98, 25.64], [0.97, 1.99, 25.93], [2.87, 9.36, 26.59], [2.88, 4.23, 26.78], [1.0, 10.6, 27.74], [0.96, 5.96, 27.87], [2.86, 7.69, 28.54], [0.08, 9.88, 50.59], [2.0, 0.53, 50.89], [2.01, 0.51, 48.06], [0.09, 9.87, 47.86], [0.06, 9.85, 45.09], [1.98, 0.5, 45.09], [1.98, 0.5, 42.26], [0.06, 9.85, 42.26], [0.06, 9.85, 39.44], [1.98, 0.5, 39.44], [1.98, 0.5, 36.61], [0.06, 9.85, 36.61], [0.03, 9.99, 33.87], [1.94, 0.67, 33.76], [1.89, 0.09, 30.05], [0.03, 9.84, 31.21], [0.08, 6.14, 50.59], [2.0, 8.01, 50.89], [2.01, 7.99, 48.06], [0.09, 6.13, 47.86], [0.06, 6.11, 45.09], [1.98, 7.98, 45.09], [1.98, 7.98, 42.26], [0.06, 6.11, 42.26], [0.06, 6.11, 39.44], [1.98, 7.98, 39.44], [1.98, 7.98, 36.61], [0.06, 6.11, 36.61], [0.04, 6.13, 33.81], [1.97, 8.0, 33.81], [1.92, 7.93, 30.95], [0.21, 5.79, 31.1], [0.08, 2.4, 50.59], [2.0, 4.27, 50.89], [2.01, 4.25, 48.06], [0.09, 2.39, 47.86], [0.06, 2.37, 45.09], [1.98, 4.24, 45.09], [1.98, 4.24, 42.26], [0.06, 2.37, 42.26], [0.06, 2.37, 39.44], [1.98, 4.24, 39.44], [1.98, 4.24, 36.61], [0.06, 2.37, 36.61], [0.04, 2.38, 33.06], [1.98, 4.19, 33.86], [1.89, 3.82, 31.14], [3.52, 2.14, 30.2]], "relaxed_positions_A": [[0.95, 2.08, 6.71], [2.87, 0.43, 7.4], [2.87, 4.95, 7.45], [0.96, 9.77, 8.53], [0.95, 3.83, 8.64], [2.87, 7.6, 9.39], [2.87, 1.31, 9.67], [0.95, 6.25, 10.42], [0.95, 10.8, 10.77], [2.87, 9.02, 11.44], [0.96, 3.47, 12.44], [2.88, 5.22, 13.1], [2.88, 0.68, 13.37], [0.96, 6.98, 14.22], [0.96, 1.95, 14.46], [2.88, 9.27, 15.12], [2.88, 4.24, 15.36], [0.96, 10.54, 16.21], [0.96, 6.0, 16.48], [2.88, 7.75, 17.13], [0.96, 2.14, 18.17], [2.88, 0.39, 18.82], [2.88, 4.93, 19.09], [0.96, 9.85, 19.94], [0.96, 3.66, 20.18], [2.88, 7.56, 20.84], [2.88, 1.37, 21.08], [0.96, 6.29, 21.93], [0.96, 10.83, 22.2], [2.88, 9.08, 22.86], [0.96, 3.44, 23.89], [2.88, 5.23, 24.52], [2.89, 0.66, 24.87], [0.96, 6.96, 25.64], [0.97, 1.97, 25.94], [2.9, 9.39, 26.64], [2.88, 4.21, 26.77], [1.01, 10.6, 27.79], [0.94, 5.96, 27.89], [2.85, 7.69, 28.56], [0.07, 9.87, 50.52], [1.99, 0.52, 50.81], [2.0, 0.51, 47.98], [0.08, 9.86, 47.79], [0.05, 9.85, 45.01], [1.97, 0.5, 45.01], [1.97, 0.5, 42.19], [0.05, 9.85, 42.19], [0.05, 9.85, 39.36], [1.97, 0.5, 39.36], [1.97, 0.5, 36.53], [0.05, 9.85, 36.53], [0.04, 9.99, 33.83], [1.95, 0.67, 33.58], [1.86, 0.21, 30.23], [0.04, 9.82, 31.17], [0.07, 6.13, 50.52], [1.99, 8.0, 50.81], [2.0, 7.99, 47.98], [0.08, 6.12, 47.79], [0.05, 6.1, 45.01], [1.97, 7.98, 45.01], [1.97, 7.98, 42.19], [0.05, 6.1, 42.19], [0.05, 6.1, 39.36], [1.97, 7.98, 39.36], [1.97, 7.98, 36.53], [0.05, 6.1, 36.53], [0.05, 6.14, 33.77], [1.97, 8.0, 33.73], [1.92, 7.88, 31.0], [0.22, 5.73, 31.07], [0.07, 2.39, 50.52], [1.99, 4.26, 50.81], [2.0, 4.25, 47.98], [0.08, 2.38, 47.79], [0.05, 2.37, 45.01], [1.97, 4.24, 45.01], [1.97, 4.24, 42.19], [0.05, 2.37, 42.19], [0.05, 2.37, 39.36], [1.97, 4.24, 39.36], [1.97, 4.24, 36.53], [0.05, 2.37, 36.53], [0.04, 2.41, 33.18], [1.99, 4.2, 33.79], [1.89, 3.74, 31.14], [3.52, 2.18, 30.01]], "largest_force_eV_per_A": 0.036}, "run_times": ["structure search with the learned potential PET-MAD and D3 (88 atoms): 138 s on 16 vCPUs (AMD EPYC).", "r²SCAN+rVV10 potentials and edges of a bulk crystal in our DFT code, 2 runs (2 to 20 atoms): 6 to 7 s each on 16 vCPUs (AMD EPYC, Intel Xeon).", "HSE06 band edges of a bulk crystal in our DFT code, 2 runs (2 to 20 atoms): 9 to 18 s each on 16 vCPUs (AMD EPYC, Intel Xeon).", "r²SCAN+rVV10 relaxation of a slab in our DFT code, 3 runs (40 to 88 atoms): 25 to 160 s each on 16 vCPUs (AMD EPYC).", "r²SCAN+rVV10 single point of a slab in our DFT code, 3 runs (40 to 88 atoms): 21 to 114 s each on 16 vCPUs (AMD EPYC, Intel Xeon)."]}